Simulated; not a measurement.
{"formula": "YAlTiO5", "space_group": "Pbam", "property": "Bader charges", "method": {"name": "r²SCAN, with Bader's analysis of the density", "program": "our DFT code", "known_error": "In our tests on over 100 crystals, our DFT code's and VASP's mean charges of an element differed by 0.01 e in the median, and by about 0.3 e at most, in perchlorates, where our DFT code's match a calculation with all the electrons."}, "notes": ["Sites are numbered by element in the order of the structure's list, and are given only where an element's atoms differ by 0.05 e or more.", "A Bader charge is not an oxidation state: in a salt it's usually smaller, and in an alloy it also counts how the atoms share the space.", "Our own script averages the atoms' charges, and gives any maximum of the density on a bond between two like atoms of a non-metal or metalloid to those atoms.", "The remaining notes are on the crystal's structure and ground state.", "In a wide-gap oxide of Ti, V, Nb, Ta, Mo or W, the gap in r²SCAN is typically 0 to 15% below the measured edge of absorption, by our tests."], "structure": {"cell": {"a": 7.351, "b": 8.407, "c": 5.659}, "sites": [["Y", "4g", 0.1411, 0.3296, 0], ["Al", "4e", 0, 0, 0.243], ["Ti", "4h", 0.1236, 0.6464, 0.5], ["O", "4f", 0, 0.5, 0.2775], ["O", "4g", 0.1599, 0.0583, 0], ["O", "4h", 0.1496, 0.0723, 0.5], ["O", "8i", 0.1084, 0.7945, 0.2511]], "relaxed_in": "r²SCAN", "starting_structure": "a guess, made by putting other elements into another crystal's structure, and relaxing or resizing it with learned potentials"}, "values": {"mean_charges_e": {"Y": 2.28, "Al": 2.59, "Ti": 2.3, "O": -1.43}, "charges_of_unlike_sites_e": {"O1": -1.33, "O2": -1.61, "O3": -1.4, "O4": -1.41}, "mean_basin_volumes_Å3": {"Y": 12.2, "Al": 3.1, "Ti": 7.5, "O": 12.9}}, "ground_state": {"method": "r²SCAN", "program": "our DFT code", "energy_above_hull_meV_per_atom": 0, "magnetic_order": "none"}, "run_times": {"this_property": ["Our DFT code, r²SCAN single point with Bader charges (32 atoms, 120 k-points): 13 s on 16 vCPUs (AMD EPYC)."]}}